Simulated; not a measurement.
{"formula": "SrGeOS2", "space_group": "P2_12_12_1", "property": "lattice thermal conductivity", "of": {"temperature_K": 300}, "method": {"name": "the phonons' Boltzmann equation with three-phonon, four-phonon and isotope scattering, and wave-like tunnelling between branches, on forces from r²SCAN", "program": "The DFT code, phono3py 4.13 and FourPhonon 1.3, with our own scripts for the force constants", "known_error": "In our test of r²SCAN near 300 K on 44 crystals that are bonded in three dimensions, it lay typically 13% above single crystals' measured values and 50% above polycrystals', and one in ten was off by a factor of 2."}, "notes": ["The crystal is taken as perfectly ordered, and any mixing of its elements on one kind of site, as in a solid solution, would usually lower the conductivity, and greatly if their masses differ widely.", "The conductivity is a mean over directions, for the perfect lattice as it is at 0 K, whether or not that survives to this temperature.", "The force constants were fitted to the forces in 70 randomly displaced supercells, with Born charges found by perturbation theory with r²SCAN.", "The strongest bonds set the cubic forces' share, which says little of a loosely held atom.", "The carriers' medians are weighted by the heat that each mode carries, and that of the free path needn't be the product of the other two. These medians follow whichever modes still carry the heat, so more scattering can raise them.", "Branches are counted from the lowest at each wavevector.", "The phonons' mesh has 385 wavevectors, and a listed mode's share of the heat is that of all its equivalent wavevectors together. The modes nearest Γ also stand for the longer waves that the mesh misses, so their shares, and those of the lowest frequencies, depend on the mesh.", "Tunnelling between branches is in the conductivity, and is left out of the shares of the heat and of the medians.", "An element's sites are numbered in the order in which the structure lists them.", "Wavevectors q are in the reciprocal axes of the conventional cell.", "The remaining notes are on the crystal's structure and ground state.", "The gap in r²SCAN is typically 20 to 30% too narrow, by our tests."], "values": {"conductivity_W_per_m_K": 1.4, "conductivity_by_axis_W_per_m_K": {"a": 2.0, "b": 1.2, "c": 1.1}, "isotopically_pure_conductivity_W_per_m_K": 1.4, "conductivity_in_100_nm_grains_W_per_m_K": 1.1, "conductivity_by_axis_within_one_100_nm_grain_W_per_m_K": {"a": 1.7, "b": 0.91, "c": 0.81}, "frequency_below_which_heat_is_carried_in_100_nm_grains_cm-1": {"50%": 51, "90%": 274}, "percent_of_heat_by_the_lowest_three_branches_in_100_nm_grains": 50, "lattice_thermal_diffusivity_mm2_per_s": 0.93, "isochoric_heat_capacity_MJ_per_m3_K": 1.52, "heat_carriers": {"median_free_path_nm": 14, "median_speed_km_per_s": 2.1, "median_lifetime_ps": 7.5, "percent_of_heat_capacity_that_carries_half_the_heat": 1.0}, "frequency_below_which_heat_is_carried_cm-1": {"50%": 37, "90%": 258}, "percent_of_heat_by_frequency_cm-1": {"0 to 50": 60, "50 to 100": 17, "100 to 150": 4, "150 to 200": 2, "200 to 250": 7, "250 to 300": 4, "300 to 350": 2, "over 350": 4}, "percent_of_heat_by_branch": {"1": 25, "2": 18, "3": 18, "4": 4, "5": 3, "6": 2, "7 to 60": 29}, "modes_that_carry_the_most_heat": [{"branch": 1, "at": "q = (1/11, 0, 1/5)", "equivalent_wavevectors": 4, "frequency_cm-1": 16, "speed_km_per_s": 1.9, "lifetime_ps": 63, "percent_of_heat": 2.8}, {"branch": 1, "at": "q = (1/11, 1/7, 1/5)", "equivalent_wavevectors": 8, "frequency_cm-1": 22, "speed_km_per_s": 2.1, "lifetime_ps": 28, "percent_of_heat": 2.8}, {"branch": 2, "at": "q = (0, 1/7, 0)", "equivalent_wavevectors": 2, "frequency_cm-1": 16, "speed_km_per_s": 2.5, "lifetime_ps": 63, "percent_of_heat": 2.7}, {"branch": 3, "at": "q = (0, 0, 1/5)", "equivalent_wavevectors": 2, "frequency_cm-1": 20, "speed_km_per_s": 3.5, "lifetime_ps": 34, "percent_of_heat": 2.6}, {"branch": 3, "at": "q = (1/11, 0, 0)", "equivalent_wavevectors": 2, "frequency_cm-1": 22, "speed_km_per_s": 3.4, "lifetime_ps": 29, "percent_of_heat": 2.6}, {"branch": 3, "at": "q = (0, 1/7, 0)", "equivalent_wavevectors": 2, "frequency_cm-1": 27, "speed_km_per_s": 4.4, "lifetime_ps": 18, "percent_of_heat": 2.3}, {"branch": 1, "at": "q = (0, 1/7, 0)", "equivalent_wavevectors": 2, "frequency_cm-1": 14, "speed_km_per_s": 2.4, "lifetime_ps": 49, "percent_of_heat": 1.9}, {"branch": 2, "at": "q = (1/11, 0, 1/5)", "equivalent_wavevectors": 4, "frequency_cm-1": 21, "speed_km_per_s": 2.3, "lifetime_ps": 30, "percent_of_heat": 1.9}], "heat_capacity_weighted_anharmonic_linewidth_percent_of_frequency": 2.8, "cubic_forces_at_classical_thermal_displacements_percent_of_harmonic": 17, "four_phonon_percent_of_heat_carrying_phonons_scattering": 9, "tunnelling_percent_of_conductivity": 13}, "structure": {"cell": {"a": 4.69, "b": 8.106, "c": 12.205}, "sites": [["Sr", "4a", 0.1114, 0.0799, 0.1434], ["Ge", "4a", 0.2392, 0.3436, 0.5687], ["O", "4a", 0.022, 0.823, 0.0372], ["S", "4a", 0.0909, 0.4158, 0.0312], ["S", "4a", 0.1086, 0.2622, 0.7299]], "relaxed_in": "r²SCAN", "starting_structure": "a guess, made by putting other elements into another crystal's structure, and relaxing or resizing it with learned potentials"}, "ground_state": {"method": "r²SCAN", "program": "dft", "energy_above_hull_meV_per_atom": 0, "magnetic_order": "none"}, "notes_on_the_results": {"notes": ["The conductivity would be 10% higher without four-phonon scattering, and 1% lower in the relaxation-time approximation.", "Our own correction for the longest sound waves, which phono3py's mesh samples poorly, gives 12% of the conductivity.", "The grains' walls are taken to scatter every phonon. The conductivity in grains includes 0.18 W/(m K) of tunnelling, which was calculated again with the walls' scattering added to the modes' widths. The values by axis within one grain include tunnelling.", "Tunnelling isn't calculated again for the mean values without four-phonon scattering and with one isotope of each element, but is held at 0.18 W/(m K).", "By the fitted force constants, the lowest optical mode at Γ is 44 cm⁻¹, with 66% of its kinetic energy on Sr and 30% on S (17% on S1 and 13% on S2); and the lowest mode of the waves that double the cell, at q = (0, 0, 1/2), is 33 cm⁻¹, moving the atoms mostly along b, with 48% of its kinetic energy on Sr, 24% on Ge and 21% on S (14% on S1). Under 40 cm⁻¹ the fit can be off by tens of cm⁻¹, and can hide a weak instability. A mode can be low because its atoms are heavy, so these shares needn't show which atom is held most loosely.", "A separate calculation of its harmonic spectrum, by frozen waves, found no imaginary mode at its own wavevectors."]}, "run_times": {"this_property": ["Drawing of randomly displaced supercells: 1 s on 4 vCPUs (AMD EPYC).", "r²SCAN single point, 66 runs: from 7 s (60 atoms, 3 k-points) to 30 s (100 atoms, 6 k-points) on 16 vCPUs (AMD EPYC), summing to 14 min.", "r²SCAN single point, 8 runs (60 atoms, 2 k-points): 16 to 20 s each on 4 vCPUs (AMD EPYC), summing to 2.4 min.", "r²SCAN DFPT permittivity and Born charges with their ground state (20 atoms, 24 k-points, further k-points of its own for the field's response): 25 s on 16 vCPUs (AMD EPYC).", "phono3py and FourPhonon, phonon Boltzmann transport with three-phonon scattering and randomly sampled four-phonon processes, after a fit of force constants to given forces (20 atoms, 385 three-phonon q-points): 4.0 min on 16 vCPUs (Intel Xeon).", "Together these used 5.1 vCPU-hours."]}}